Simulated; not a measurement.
{"material": "P-3m1 TiSe₂(0001) on P-4m2 HgCdTe₂(112) [zincblende (110)]", "family": "metals on semiconductors and insulators", "design": {"substrate": "HgCdTe2", "film": "TiSe2", "fit": 1}, "method": "One abrupt interface between two stoichiometric slabs in vacuum, at 0 K, with the film strained to the substrate. Indices are on the axes of each space group's standard setting. Each crystal was relaxed beforehand in r²SCAN+rVV10 in VASP. The learned potential PET-MAD ranked its faces and endings, and with D3 chose the arrangement, and but for magnetic metals and some other magnets set the film's thinning and inner displacements and each slab's far face, which DFT holds as they are. r²SCAN+rVV10 in our DFT code (PAW, 480 eV, dipole correction) relaxed up to 6 Å on each side of the interface, and the same atoms of each slab alone, for up to three pairs of endings. The values are those of the pair with the highest work of separation less the cost of its two cuts, which is the potential's less what the bare slabs gain in DFT. Band edges are those of the unstrained bulk crystals in HSE06, plus any spin–orbit shift from r²SCAN in VASP, lined up by the atoms' potentials in each slab's middle, and followed to the interface along any field there.", "check_against_measurements": {"summary": "The barriers were compared with published measurements on 249 pairs, whatever face was measured and with a pair's two barriers related by its measured gap, and were 0.45 eV off for electrons and 0.53 for holes (root mean square), with the largest misses on wide gaps. Their differences between two substrates under one metal beat predicting none, though for electrons only narrowly without the gaps of over 5 eV, but those between two metals on one substrate didn't: they were 0.44 eV off against 0.38, though 70% of those measured at 0.2 eV or more had the right sign. The works were compared with those of 62 pairs, mostly from liquid drops on ceramics or glass and then raised by 28% (the median by which the solid metals' calculated surface energies exceed their liquids' measured surface tensions), and were 0.76 J/m² too high on average, most of all on nitrides, SiC and diamond, and their differences were worse than predicting none (1.04 against 0.54 J/m²). The dipole is unchecked. Where two metals' barriers were calculated to differ by 0.65 eV or more, the measured difference was typically a third of that, so a ranking of metals is the calculation's, and may not hold in real contacts. The 25 electron barriers that were calculated at 0.6 eV or less, with 1.5 eV or more for holes, were 0.5 eV too low on average. About a fifth of the library was added after this comparison: most of its magnets, ordered alloys and semimetals, every crystal of over 24 atoms, and those with Pr, Nd or a noble gas. Eleven electron barriers with those metals, seven of them Cr's, were then 0.77 eV off, or 0.43 without Cr on BN, which was 2.2 eV too low. Three more were stopped unfinished.", "properties": {"electron barrier": {"bar": "missed, with an error in a change of substrate of 0.63 eV, against a bar of 0.40 and 1.31 for predicting no change", "least_change_taken_as_resolved": "0.65 eV"}, "hole barrier": {"bar": "missed, with an error in a change of substrate of 0.80 eV, against a bar of 0.40 and 1.71 for predicting no change", "least_change_taken_as_resolved": "0.8 eV"}}, "failed": {"a barrier's change between two metals on one substrate": "an error of 0.44 eV, against a bar of 0.40 and 0.38 for predicting no change", "work of separation": "an error in a change of 1.04 J/m², against a bar of 0.45 and 0.54 for predicting no change"}}, "known_limit": "Against measurements of liquid metals on crystals with a gap, this method's works of separation did worse than predicting no change. They are those of ideal, clean faces, and can be many times the measured ones, above all on diamond, SiC and nitrides.", "warnings": ["Spin–orbit coupling may close or invert HgCdTe₂'s gap, which these edges don't allow for, so they may be out by a few tenths of an eV.", "HgCdTe₂ is a small ordered cell, which stands for a crystal whose mixed atoms are usually disordered. Its gap and band edges may differ from a random one's by a few tenths of an eV.", "Nothing tests how far the two crystals would react in time, or whether this interface could be grown. Other faces, endings or oxygen contents can give very different values."], "caution": "Some of these results are doubtful; see the notes after them.", "substrate": {"formula": "HgCdTe2", "space_group": "P-4m2", "lattice_lengths_A": [4.609, 4.609, 6.555], "face": "(112)", "cells_in_the_ending": 1, "outer_planes_before_relaxing": "HgCdTe₂, HgCdTe₂ at 2.3 Å", "on_the_relaxed_bare_face": "each element's outermost atom lies at a depth of 0.0 Å for Te, 0.8 Å for Hg and 0.9 Å for Cd", "hse06_gap_eV": 0.43, "r2scan_rvv10_gap_without_spin_orbit_coupling_eV": 0.29, "spin_orbit_coupling_included": true, "bare_ionisation_energy_eV": 5.16, "bare_electron_affinity_eV": 4.72}, "film": {"formula": "TiSe2", "space_group": "P-3m1", "lattice_lengths_A": [3.546, 3.546, 6.074], "face": "(0001)", "cells_in_the_ending": 1, "outer_planes_before_relaxing": "Se, Ti at 1.5 Å", "on_the_relaxed_bare_face": "each element's outermost atom lies at a depth of 0.0 Å for Se and 1.5 Å for Ti", "note": "The lattice lengths are the unstrained crystal's, and the bare levels the strained film's.", "bare_work_function_eV": 5.51}, "fit": "11 cells of TiSe₂(0001) on 2 of HgCdTe₂(112), with [5-4-10] along [11-1], in 120.5 Å² and 146 atoms; the film is strained by +3.5% and −2.8% in the plane and +0.4% along its normal", "values": {"electron_barrier_eV": 0.47, "hole_barrier_eV": -0.03, "work_of_separation_J_per_m2": 0.21, "shortest_distance_across_A": 3.41, "interface_dipole_eV": 0.32}, "standard_errors": {"electron_barrier_eV": 0.2, "hole_barrier_eV": 0.2, "interface_dipole_eV": 0.2}, "definitions": {"electron_barrier_eV": "The substrate's conduction edge less the Fermi level.", "hole_barrier_eV": "The Fermi level less the substrate's valence edge.", "work_of_separation_J_per_m2": "The energy to part the interface into two relaxed slabs, with the film still strained.", "shortest_distance_across_A": "The shortest distance between an atom of the substrate and one of the film.", "interface_dipole_eV": "How far joining raises the film's levels against the substrate's, from where a common vacuum level puts them.", "standard_errors": "Rough allowances for tied endings, a field in a slab, charge in r²SCAN's bands or a semimetal's gap on the k-mesh. They aren't statistical, and leave out the method's own error."}, "search": ["the learned potential PET-MAD, with D3's dispersion, relaxed 32 placings, and has a work of separation of 0.24 J/m² for this one", "HgCdTe₂ ends, before relaxing and in one cell of its face, in HgCdTe₂, HgCdTe₂ at 2.3 Å", "TiSe₂ ends, before relaxing and in one cell of its face, in Se, Ti at 1.5 Å", "HgCdTe₂'s indices are on its ordered cell's axes, and its (112) is the (110) face of its parent zincblende"], "other_endings": [], "bonding": "shortest distance across 3.41 Å (Se–Te, the film's atom first); contacts within 1.17 times their covalent radii and 0.7 Å of both atoms' shortest: none", "structure": {"cell_A": [[0.0, 9.244, 0.0], [-13.036, 0.0, 0.0], [0.0, 0.0, 48.0]], "symbols": "Te Hg Cd Te Te Hg Cd Te Te Hg Cd Te Te Hg Cd Te Te Hg Cd Te Te Hg Cd Te Te Hg Cd Te Te Hg Cd Te Te Hg Cd Te Te Hg Cd Te Te Hg Cd Te Te Hg Cd Te Te Hg Cd Te Te Hg Cd Te Te Hg Cd Te Te Hg Cd Te Te Hg Cd Te Te Hg Cd Te Te Hg Cd Te Te Hg Cd Te Se Ti Se Se Ti Se Se Ti Se Se Ti Se Se Ti Se Se Ti Se Se Ti Se Se Ti Se Se Ti Se Se Ti Se Se Ti Se Se Ti Se Se Ti Se Se Ti Se Se Ti Se Se Ti Se Se Ti Se Se Ti Se Se Ti Se Se Ti Se Se Ti Se Se Ti Se", "substrate_atoms": 80, "positions_from_the_learned_potential_A": [[-1.75, 6.88, 7.29], [-6.97, 9.22, 8.11], [-6.96, 4.57, 8.14], [-1.79, 2.28, 7.34], [-4.81, 4.58, 9.89], [-3.11, 6.88, 9.73], [-3.2, 2.25, 9.78], [-4.84, 9.18, 9.89], [-1.63, 2.23, 12.16], [-6.52, 4.54, 12.16], [-6.52, 9.17, 12.16], [-1.63, 6.86, 12.16], [-4.89, 9.17, 14.47], [-3.26, 2.25, 14.47], [-3.26, 6.87, 14.47], [-4.89, 4.56, 14.48], [-1.63, 6.88, 16.78], [-6.52, 9.19, 16.78], [-6.52, 4.57, 16.78], [-1.63, 2.26, 16.79], [-4.89, 4.58, 19.09], [-3.26, 6.89, 19.09], [-3.26, 2.27, 19.09], [-4.89, 9.21, 19.1], [-1.63, 2.28, 21.4], [-6.52, 4.6, 21.4], [-6.52, 9.22, 21.4], [-1.63, 6.91, 21.41], [-4.89, 9.23, 23.71], [-3.26, 2.3, 23.72], [-3.26, 6.92, 23.72], [-4.89, 4.61, 23.72], [-1.52, 6.93, 25.94], [-6.38, 9.23, 26.15], [-6.47, 4.6, 26.1], [-1.63, 2.27, 26.03], [-5.02, 4.67, 28.5], [-3.61, 6.92, 27.73], [-3.69, 2.32, 27.92], [-4.99, 9.19, 28.55], [-8.26, 6.88, 7.29], [-0.45, 9.22, 8.11], [-0.44, 4.57, 8.14], [-8.31, 2.28, 7.34], [-11.33, 4.58, 9.89], [-9.63, 6.88, 9.73], [-9.72, 2.25, 9.78], [-11.36, 9.18, 9.89], [-8.15, 2.23, 12.16], [-13.04, 4.54, 12.16], [-13.04, 9.17, 12.16], [-8.15, 6.86, 12.16], [-11.41, 9.17, 14.47], [-9.78, 2.25, 14.47], [-9.78, 6.87, 14.47], [-11.41, 4.56, 14.48], [-8.15, 6.88, 16.78], [-13.04, 9.19, 16.78], [-13.04, 4.57, 16.78], [-8.15, 2.26, 16.79], [-11.41, 4.58, 19.09], [-9.78, 6.89, 19.09], [-9.78, 2.27, 19.09], [-11.41, 9.21, 19.1], [-8.15, 2.28, 21.4], [-13.04, 4.6, 21.4], [-13.04, 9.22, 21.4], [-8.15, 6.91, 21.41], [-11.41, 9.23, 23.71], [-9.78, 2.3, 23.72], [-9.78, 6.92, 23.72], [-11.41, 4.61, 23.72], [-8.11, 6.92, 25.99], [-12.88, 0.04, 26.14], [-13.01, 4.55, 26.05], [-8.09, 2.27, 26.02], [-11.59, 4.49, 28.45], [-10.22, 6.8, 27.79], [-10.13, 2.19, 27.91], [-11.55, 9.14, 28.55], [-1.63, 0.27, 40.71], [-12.69, 8.97, 39.19], [-0.04, 1.72, 37.68], [-1.62, 0.34, 34.72], [-12.67, 9.03, 33.23], [-0.02, 1.79, 31.68], [-4.0, 2.79, 40.71], [-2.02, 2.24, 39.19], [-2.41, 4.24, 37.68], [-3.98, 2.86, 34.72], [-1.98, 2.32, 33.21], [-2.39, 4.32, 31.67], [-2.82, 6.15, 40.71], [-0.84, 5.6, 39.19], [-1.22, 7.6, 37.68], [-2.81, 6.23, 34.72], [-0.84, 5.69, 33.22], [-1.19, 7.68, 31.67], [-7.56, 1.95, 40.71], [-5.58, 1.4, 39.19], [-5.96, 3.4, 37.68], [-7.54, 2.03, 34.72], [-5.58, 1.45, 33.21], [-5.94, 3.46, 31.7], [-6.37, 5.31, 40.71], [-4.39, 4.76, 39.19], [-4.78, 6.76, 37.68], [-6.36, 5.38, 34.7], [-4.36, 4.81, 33.2], [-4.76, 6.83, 31.68], [-5.19, 8.67, 40.71], [-3.21, 8.12, 39.19], [-3.59, 0.88, 37.68], [-5.16, 8.74, 34.71], [-3.2, 8.19, 33.18], [-3.57, 0.96, 31.69], [-11.11, 1.11, 40.71], [-9.13, 0.56, 39.19], [-9.52, 2.56, 37.68], [-11.09, 1.19, 34.73], [-9.1, 0.62, 33.23], [-9.51, 2.62, 31.65], [-9.93, 4.47, 40.71], [-7.95, 3.92, 39.19], [-8.33, 5.92, 37.68], [-9.89, 4.52, 34.73], [-7.93, 3.99, 33.17], [-8.33, 6.0, 31.67], [-8.74, 7.83, 40.71], [-6.76, 7.28, 39.19], [-7.15, 0.04, 37.68], [-8.7, 7.9, 34.74], [-6.73, 7.33, 33.18], [-7.14, 0.11, 31.69], [-0.45, 3.63, 40.71], [-11.5, 3.08, 39.19], [-11.89, 5.08, 37.68], [-0.43, 3.7, 34.73], [-11.49, 3.14, 33.2], [-11.87, 5.17, 31.76], [-12.3, 6.99, 40.71], [-10.32, 6.44, 39.19], [-10.7, 8.44, 37.68], [-12.29, 7.07, 34.75], [-10.29, 6.5, 33.27], [-10.68, 8.5, 31.75]], "relaxed_positions_A": [[-1.75, 6.88, 7.29], [-6.97, 9.22, 8.11], [-6.96, 4.57, 8.14], [-1.79, 2.28, 7.34], [-4.81, 4.58, 9.89], [-3.11, 6.88, 9.73], [-3.2, 2.25, 9.78], [-4.84, 9.18, 9.89], [-1.63, 2.23, 12.16], [-6.52, 4.54, 12.16], [-6.52, 9.17, 12.16], [-1.63, 6.86, 12.16], [-4.89, 9.17, 14.47], [-3.26, 2.25, 14.47], [-3.26, 6.87, 14.47], [-4.89, 4.56, 14.48], [-1.63, 6.88, 16.78], [-6.52, 9.19, 16.78], [-6.52, 4.57, 16.78], [-1.63, 2.26, 16.79], [-4.89, 4.58, 19.09], [-3.26, 6.89, 19.09], [-3.26, 2.27, 19.09], [-4.89, 9.21, 19.1], [-1.63, 2.28, 21.4], [-6.52, 4.6, 21.4], [-6.52, 9.22, 21.4], [-1.63, 6.91, 21.41], [-4.89, 9.23, 23.71], [-3.26, 2.3, 23.72], [-3.26, 6.92, 23.72], [-4.89, 4.61, 23.72], [-1.53, 6.93, 25.94], [-6.39, 9.2, 26.13], [-6.47, 4.6, 26.09], [-1.62, 2.27, 26.01], [-5.02, 4.66, 28.49], [-3.64, 6.93, 27.72], [-3.73, 2.31, 27.82], [-5.01, 9.2, 28.54], [-8.26, 6.88, 7.29], [-0.45, 9.22, 8.11], [-0.44, 4.57, 8.14], [-8.31, 2.28, 7.34], [-11.33, 4.58, 9.89], [-9.63, 6.88, 9.73], [-9.72, 2.25, 9.78], [-11.36, 9.18, 9.89], [-8.15, 2.23, 12.16], [-13.04, 4.54, 12.16], [-13.04, 9.17, 12.16], [-8.15, 6.86, 12.16], [-11.41, 9.17, 14.47], [-9.78, 2.25, 14.47], [-9.78, 6.87, 14.47], [-11.41, 4.56, 14.48], [-8.15, 6.88, 16.78], [-13.04, 9.19, 16.78], [-13.04, 4.57, 16.78], [-8.15, 2.26, 16.79], [-11.41, 4.58, 19.09], [-9.78, 6.89, 19.09], [-9.78, 2.27, 19.09], [-11.41, 9.21, 19.1], [-8.15, 2.28, 21.4], [-13.04, 4.6, 21.4], [-13.04, 9.22, 21.4], [-8.15, 6.91, 21.41], [-11.41, 9.23, 23.71], [-9.78, 2.3, 23.72], [-9.78, 6.92, 23.72], [-11.41, 4.61, 23.72], [-8.11, 6.91, 25.99], [-12.9, 0.02, 26.12], [-13.01, 4.57, 26.05], [-8.08, 2.26, 25.99], [-11.56, 4.5, 28.44], [-10.24, 6.84, 27.77], [-10.14, 2.2, 27.84], [-11.56, 9.17, 28.54], [-1.65, 0.21, 40.81], [-12.7, 8.91, 39.29], [-0.05, 1.67, 37.78], [-1.62, 0.34, 34.74], [-12.65, 9.06, 33.25], [-0.01, 1.78, 31.7], [-4.02, 2.73, 40.81], [-2.04, 2.19, 39.29], [-2.42, 4.19, 37.78], [-3.98, 2.86, 34.73], [-1.99, 2.33, 33.22], [-2.38, 4.3, 31.69], [-2.83, 6.1, 40.81], [-0.85, 5.55, 39.29], [-1.24, 7.55, 37.78], [-2.81, 6.22, 34.73], [-0.81, 5.69, 33.23], [-1.19, 7.67, 31.69], [-7.57, 1.89, 40.81], [-5.59, 1.35, 39.29], [-5.98, 3.35, 37.78], [-7.54, 2.02, 34.73], [-5.55, 1.49, 33.22], [-5.95, 3.44, 31.71], [-6.39, 5.26, 40.81], [-4.41, 4.71, 39.29], [-4.79, 6.71, 37.78], [-6.36, 5.37, 34.71], [-4.36, 4.85, 33.21], [-4.75, 6.82, 31.69], [-5.2, 8.62, 40.81], [-3.22, 8.07, 39.29], [-3.61, 0.83, 37.78], [-5.17, 8.73, 34.72], [-3.17, 8.21, 33.2], [-3.56, 0.95, 31.7], [-11.13, 1.05, 40.81], [-9.15, 0.51, 39.29], [-9.53, 2.51, 37.78], [-11.09, 1.18, 34.75], [-9.1, 0.64, 33.24], [-9.51, 2.61, 31.68], [-9.94, 4.42, 40.81], [-7.96, 3.87, 39.29], [-8.35, 5.87, 37.78], [-9.89, 4.52, 34.75], [-7.91, 4.01, 33.2], [-8.33, 5.98, 31.68], [-8.76, 7.78, 40.81], [-6.78, 7.23, 39.29], [-7.16, -0.01, 37.78], [-8.7, 7.9, 34.75], [-6.73, 7.37, 33.2], [-7.14, 0.1, 31.7], [-0.46, 3.58, 40.81], [-11.52, 3.03, 39.29], [-11.9, 5.03, 37.78], [-0.44, 3.69, 34.74], [-11.48, 3.17, 33.24], [-11.87, 5.16, 31.77], [-12.31, 6.94, 40.81], [-10.33, 6.39, 39.29], [-10.72, 8.39, 37.78], [-12.29, 7.06, 34.76], [-10.28, 6.52, 33.26], [-10.67, 8.5, 31.76]], "largest_force_eV_per_A": 0.065}, "notes_on_the_results": {"warnings": ["The Fermi level has reached r²SCAN's own valence band, whose carriers hold it back, so the barriers are less sure. The edges are read just behind the relaxed atoms.", "A negative barrier's size isn't reliable, since the edges were corrected after the charge had settled, and the k-mesh misses the band's extremum. It means that there is little or no barrier, and that the other is about the gap.", "TiSe₂ has few states at its Fermi level, which its faces, strain or doping can therefore move, and it's calculated without spin–orbit coupling."]}, "run_times": ["structure search with the learned potential PET-MAD and D3 (146 atoms): 201 s on 16 vCPUs (AMD EPYC).", "r²SCAN+rVV10 potentials and edges of a bulk crystal in our DFT code (4 atoms): 4 s on 16 vCPUs (AMD EPYC).", "HSE06 band edges of a bulk crystal in our DFT code (4 atoms): 8 s on 16 vCPUs (AMD EPYC).", "r²SCAN+rVV10 relaxation of a slab in our DFT code, 3 runs (66 to 146 atoms): 70 to 670 s each on 16 vCPUs (AMD EPYC, Intel Xeon).", "r²SCAN+rVV10 single point of a slab in our DFT code (146 atoms): 532 s on 60 vCPUs (Intel Xeon).", "r²SCAN+rVV10 single point of a slab in our DFT code, 2 runs (66 to 80 atoms): 168 to 280 s each on 16 vCPUs (AMD EPYC, Intel Xeon)."]}